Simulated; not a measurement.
{"title": "Diffusion of Co through Ni₃Si, as an interstitial", "series": ["Co in silicides, between the sites", "Guests in Ni₃Si, between the sites"], "method": "Plane-wave PAW DFT in our DFT code, in a neutral periodic cell of the ideal crystal, of fixed size, at 0 K, with no zero-point energy or spin–orbit coupling. The learned potential PET-MAD-S 1.6 proposed starting structures, and gives none of the values. r²SCAN relaxed them with quicker settings: a 2×2×2 k-mesh, a smearing of 0.2 eV, coarser grids, larger cores for a host's late metals, and plane waves that fade out around 390 eV. r²SCAN's energies are single points at those structures, on a 7×7×7 mesh (interpolated from a coarser one) with that cutoff at 510 eV and a search for lower electronic and magnetic states, and are extrapolated from a smearing of 0.1 eV to none. PBEsol, RPBE and optB86b-vdW gave single points on the coarse mesh, with spin only where r²SCAN has moments and with those structures stretched to each one's own lattice, and take r²SCAN's correction for the mesh.", "search": "The potential found 7 forms and tried 62 paths between them. r²SCAN then made 14 relaxations, screened the saddles that could matter by single points, and made 16 climbing-image elastic bands, from bent starts. No saddle's vibrations were calculated. The search lets the guest push out a host atom that stays near, but adds no other defect to the ideal crystal. This is diffusion through the perfect lattice, while in a real film grain boundaries are often much faster.", "definitions": "The migration barrier is the highest saddle of the lowest path found on which the guest can travel without end, over the defect's lowest form. The highest saddle over the guest's own element is the solution energy plus the barrier. The guest comes from hexagonal close-packed Co, whose atoms' moments, in μB, are 1.8 in r²SCAN, 1.6 in PBEsol, 1.6 in RPBE and 1.6 in optB86b-vdW. A relaxation volume is by how much the defect would swell a free crystal, and directions are on the conventional cell's three axes.", "known_errors": "Interstitials' barriers in compounds haven't been checked against measurements. In tests, a final mesh 1.6 times as dense moved 9 barriers by 0.01 eV on average (0.4% of their size, and 0.03 eV at most), and 21 vacancies' formation energies by 0.03 eV on average (1.4% of their size, and 0.13 eV at most). Cells of twice the size moved 14 barriers by 0.09 eV on average (3.0% of their size, and 0.39 eV at most), and 12 vacancies' formation energies by 0.07 eV on average (2.3% of their size, and 0.29 eV at most). VASP in our DFT code's place moved 7 barriers by 0.01 eV on average (0.3% of their size, and 0.02 eV at most), and 4 vacancies' formation energies by 0.01 eV on average (0.3% of their size, and 0.02 eV at most). The search can miss a lower path or form. Of 53 routes that a test searched again, twice as hard and with other potentials, 4 ended with a saddle or a resting form over 0.1 eV lower, and 2 with one that much higher, by up to 23% of the barrier. ", "host": {"name": "Ni₃Si", "structure": "Cu₃Au type", "space_group": "Pm-3m (221)", "r²SCAN lattice constants, Å": [3.464, 3.464, 3.464], "r²SCAN bulk modulus, GPa": 240, "supercell": "108 sites, at least 10.39 Å from their images", "formation energy, eV per atom": {"r²SCAN": -0.43, "PBEsol": -0.53, "RPBE": -0.43, "optB86b-vdW": -0.45}, "r²SCAN mean Bader charges, e": {"Ni": -0.16, "Si": 0.47}, "r²SCAN chemical potentials, in eV from the pure elements'": {"Ni-rich": {"Ni": 0.0, "Si": -1.74}, "Si-rich": {"Ni": -0.58, "Si": 0.0}}}, "values": {"migration barrier, eV": {"r²SCAN": 0.24, "PBEsol": 0.32, "RPBE": 0.25, "optB86b-vdW": 0.28}, "solution energy, eV": {"r²SCAN": 4.13, "PBEsol": 3.97, "RPBE": 3.49, "optB86b-vdW": 3.63}, "highest saddle over the guest's own element, eV": {"r²SCAN": 4.37, "PBEsol": 4.28, "RPBE": 3.75, "optB86b-vdW": 3.92}, "directions": "That barrier is for travel within the (0 1 0) plane or any equivalent.", "migration barrier in all three dimensions, eV": {"r²SCAN": 1.28, "PBEsol": 1.55, "RPBE": 1.34, "optB86b-vdW": 1.45}, "agreement": "r²SCAN, PBEsol, RPBE and optB86b-vdW put the migration barrier from 0.24 to 0.32 eV, a spread of 33% of r²SCAN's value."}, "rates": {"about": "Each is log₁₀ of a rate in s⁻¹, as ν exp(−E/kT) with that functional's energy. ν is 4.3 THz, the frequency in a sine-shaped well of the limiting hop's r²SCAN height, length and mass. That leaves out the entropy and the number of equivalent hops, which can add two or more decades, and an error of 0.1 eV is 0.75 decades at 400 °C. Where the barrier is under a few kT, this law doesn't hold.", "one interstitial's passages over the highest saddle": {"100 °C": {"r²SCAN": 9.3, "PBEsol": 8.3, "RPBE": 9.2, "optB86b-vdW": 8.8}, "400 °C": {"r²SCAN": 10.8, "PBEsol": 10.3, "RPBE": 10.8, "optB86b-vdW": 10.5}, "800 °C": {"r²SCAN": 11.5, "PBEsol": 11.1, "RPBE": 11.5, "optB86b-vdW": 11.3}}}, "the lowest form, in r²SCAN": {"form": "The guest lies off the sites, 1.01 Å from the nearest. Empty or shared site: Ni (1.0 Å from the guest). An atom of Ni lies off the sites, 2.02 Å from the guest.", "guest's nearest atoms' distances, Å": {"Ni": [2.02, 2.17, 2.17, 2.41, 2.58, 2.58, 2.58, 2.58], "Si": [2.16, 2.16]}, "guest's Bader charge, e": -0.59, "guest's Bader volume, Å³": 10.9, "guest's moment, μB": 1.31, "relaxation volume, Å³": 19.2, "guest's moment in the other methods, μB": {"PBEsol": 0.3, "RPBE": 0.75, "optB86b-vdW": 0.45}, "atoms around the guest (x y z from it, Å)": "Ni 2.02 0.00 0.00; Si -0.84 1.99 0.00; Si -0.84 -1.99 0.00; Ni -0.82 0.00 2.01; Ni -0.82 0.00 -2.01; Ni -2.41 0.00 0.00; Ni 1.01 -1.68 1.67; Ni 1.01 1.68 1.67; Ni 1.01 -1.68 -1.67; Ni 1.01 1.68 -1.67; Si 2.86 -1.97 0.00; Si 2.86 1.97 0.00; Ni 2.84 0.00 2.02; Ni 2.84 0.00 -2.03; Ni -2.48 1.75 1.75; Ni -2.48 -1.75 1.75; Ni -2.48 -1.75 -1.75; Ni -2.48 1.75 -1.75"}, "the highest saddle, in r²SCAN": {"on a hop in which": "the guest moves 1.02 Å", "guest's nearest atoms' distances, Å": {"Ni": [2.08, 2.08, 2.28, 2.28, 2.52, 2.52], "Si": [2.14, 2.14]}, "guest's Bader charge, e": -0.64, "guest's Bader volume, Å³": 11.2, "guest's moment, μB": 1.14, "relaxation volume, Å³": 19.6, "atoms around the guest (x y z from it, Å)": "Ni 2.03 -0.45 0.00; Ni -0.45 2.03 0.00; Si -0.48 -0.48 2.03; Si -0.48 -0.48 -2.03; Ni -0.45 -2.23 0.00; Ni -2.24 -0.45 0.00; Ni 1.32 1.32 1.69; Ni 1.32 1.32 -1.70; Ni 1.33 -2.11 1.71; Ni -2.11 1.33 1.71; Ni 1.33 -2.11 -1.71; Ni -2.11 1.33 -1.71; Ni 3.16 1.50 0.00; Ni 1.50 3.16 0.00"}, "path": {"about": "Energies here are r²SCAN's with the quicker settings, over form A, which is the lowest with the final ones. These hops can be repeated without end, and each round advances the guest by 2.45 Å along [1 0 1] on average.", "forms": {"A": {"energy, eV": 0.0, "form": "The guest lies off the sites, 1.01 Å from the nearest. Empty or shared site: Ni (1.0 Å from the guest). An atom of Ni lies off the sites, 2.02 Å from the guest."}, "B": {"energy, eV": 0.04, "form": "The guest is on a site of Ni, 0.35 Å from its centre. Empty or shared site: Ni (2.8 Å from the guest). An atom of Ni (2.2 Å from the guest) lies off the sites, 2.03 Å from an atom of Ni. An atom of Ni (3.5 Å from the guest) lies off the sites, 2.03 Å from an atom of Ni."}, "C": {"energy, eV": 0.03, "form": "The guest is on a site of Ni, 0.05 Å from its centre. Empty or shared site: Ni (3.5 Å from the guest). An atom of Ni (3.7 Å from the guest) lies off the sites, 2.03 Å from an atom of Ni. An atom of Ni (3.7 Å from the guest) lies off the sites, 2.03 Å from an atom of Ni."}}, "hops": [{"from": "A", "to": "B", "in which": "an atom of Ni moves 0.98 Å", "top, eV": 0.18}, {"from": "B", "to": "C", "in which": "an atom of Ni moves 1.02 Å", "top, eV": 0.21}, {"from": "C", "to": "B", "in which": "an atom of Ni moves 1.02 Å", "top, eV": 0.21}, {"from": "B", "to": "A", "in which": "an atom of Ni moves 0.98 Å", "top, eV": 0.18}, {"from": "A", "to": "A", "in which": "the guest moves 1.02 Å", "top, eV": 0.23}]}, "run_times": ["r²SCAN relaxation of the perfect supercell, in our DFT code (108 atoms): 38 s on 16 vCPUs (AMD EPYC).", "r²SCAN single points at the full cutoff, on the fine mesh with a search for lower electronic states, and on the coarse mesh, in our DFT code, 7 runs (108 to 109 atoms): 37 to 80 s each on one H100.", "single points in PBEsol, RPBE, optB86b-vdW, in our DFT code, 2 runs (108 to 109 atoms): 28 to 190 s each on one H100.", "relaxations of a reference crystal or molecule in each functional, in our DFT code, 8 runs (1 to 8 atoms): 6 to 29 s each on 8 vCPUs (AMD EPYC).", "a search for forms and paths with the learned potential PET-MAD-S 1.6, which only proposes structures (109 atoms): 1,878 s on 8 vCPUs (AMD EPYC).", "a stretch of the search for the lowest path, which is many r²SCAN relaxations and elastic bands, in our DFT code (109 atoms): 789 s on one H100."]}